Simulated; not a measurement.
{"series": "Adsorption of the hydrides of C, N, O and F on Ge(111), with one H on each top Ge atom", "what_changes": "the element", "about": "These values are gathered from the members' own records, and the series may have further members that aren't given here. A pair of members is compared in the methods that have both. The methods disagree on it if two put it in opposite orders, each by more than any stated margin, and it's otherwise too close to tell if one is within that margin. Signs are counted likewise. A percentage is null where the mean size is within the margin. Agreement between methods doesn't show that they're right.", "quantities": [{"quantity": "adsorption energy, in eV", "methods_and_checks": ["Plane-wave PAW DFT, with one adsorbate in a periodic slab's cell. A learned potential proposed the poses, r²SCAN+rVV10 relaxed the best, and the other functionals took its lowest structure, which they relaxed again on metals and left as it was elsewhere, so another form may be lower in them. Each value is for the lowest structure found in which the adsorbate stays whole, counted from the clean slab and the free adsorbate, and is negative for binding. A member that reacted in every start, or in effect in its lowest structure, is missing. Reactions weren't searched for and no barrier was calculated, so a member with no remark on a lower product may be only metastable too. Members can also differ in their cell, as each one's coverage shows, and unlike surfaces in their slab's thickness and in how fully they're ended."], "members": [{"member": "CH4", "note": "0.8 per nm²; no bond to the surface; its class is unchecked against measurements", "r²SCAN+rVV10": -0.09, "rev-vdW-DF2": -0.09, "RPBE-D3": -0.11, "HSE06-D3": -0.12, "ωB97M-V": -0.11}, {"member": "NH3", "note": "0.8 per nm²; no bond to the surface; its class is unchecked against measurements", "r²SCAN+rVV10": -0.16, "rev-vdW-DF2": -0.13, "RPBE-D3": -0.12, "HSE06-D3": -0.15, "ωB97M-V": -0.19}, {"member": "H2O", "note": "0.8 per nm²; no bond to the surface; its class is unchecked against measurements", "r²SCAN+rVV10": -0.13, "rev-vdW-DF2": -0.09, "RPBE-D3": -0.1, "HSE06-D3": -0.11, "ωB97M-V": -0.13}, {"member": "HF", "note": "0.8 per nm²; no bond to the surface; its class is unchecked against measurements", "r²SCAN+rVV10": -0.16, "rev-vdW-DF2": -0.14, "RPBE-D3": -0.12, "HSE06-D3": -0.14, "ωB97M-V": -0.13}], "agreement": {"margin": 0.05, "all methods": {"on_each_member's_sign": {"agree": 4, "disagree": 0}, "on_each_pair's_order": {"agree": 0, "disagree": 0, "too_close_to_tell": 6}}, "rev-vdW-DF2 against r²SCAN+rVV10": {"on_each_member's_sign": {"agree": 4, "disagree": 0}, "on_each_pair's_order": {"agree": 0, "disagree": 0, "too_close_to_tell": 6}, "mean_difference": 0.0225, "mean_absolute_difference_as_percent_of_the_mean_size": 16.7, "mean_absolute_difference_in_changes_between_members_as_percent_of_their_mean_size": null}, "RPBE-D3 against r²SCAN+rVV10": {"on_each_member's_sign": {"agree": 4, "disagree": 0}, "on_each_pair's_order": {"agree": 0, "disagree": 0, "too_close_to_tell": 6}, "mean_difference": 0.0225, "mean_absolute_difference_as_percent_of_the_mean_size": 24.1, "mean_absolute_difference_in_changes_between_members_as_percent_of_their_mean_size": null}, "HSE06-D3 against r²SCAN+rVV10": {"on_each_member's_sign": {"agree": 4, "disagree": 0}, "on_each_pair's_order": {"agree": 0, "disagree": 0, "too_close_to_tell": 6}, "mean_difference": 0.005, "mean_absolute_difference_as_percent_of_the_mean_size": 14.8, "mean_absolute_difference_in_changes_between_members_as_percent_of_their_mean_size": null}, "ωB97M-V against r²SCAN+rVV10": {"on_each_member's_sign": {"agree": 4, "disagree": 0}, "on_each_pair's_order": {"agree": 1, "disagree": 0, "too_close_to_tell": 5}, "mean_difference": -0.005, "mean_absolute_difference_as_percent_of_the_mean_size": 14.8, "mean_absolute_difference_in_changes_between_members_as_percent_of_their_mean_size": null}}}]}